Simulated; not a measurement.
{"formula": "Ba3InP3", "space_group": "Cmce", "property": "orbital make-up of the electronic states", "method": {"name": "r²SCAN+rVV10, with Löwdin's projections of the states", "program": "our DFT code", "known_error": "In our tests on 61 crystals, our DFT code and VASP agreed within 0.05 eV on a centre and 1 point on a share nine times in ten, but another choice of orbitals often changes a share by 10 to 60% of itself, and typically moves a centre by 0.1 eV, or by 0.3 for an early metal's d and 0.7 for a metal's p."}, "notes": ["Our DFT code projects the states on free atoms' orbitals, made orthogonal by Löwdin's method, and our own script averages over energy, so counts and shares are approximate.", "A shell's centre is the mean energy of the middle 80% of its filled states, over all its element's atoms, and its marks are the means around their 10% and 90% points. Its count includes its share of the bonds, so a formally empty shell has one too.", "Energies are from the valence-band top, and states are counted down to −17 eV. A shell may have gaps between its marks, so its centre is a mean and needn't be a level. Weight in a distant band can pull a mark far out, and the centre too.", "The shares of the highest filled and the lowest empty state are means over any states that are degenerate with them. Those within 0.3 eV can differ, since a flatter band nearby can outweigh that state.", "The rest of the states lies in shells that aren't named, such as most elements' outer s, or in no orbital, as between the atoms. Most metals' empty p shells aren't projected on, so their neighbours' counts and shares take in part of that weight.", "The empty d shell of Ba is projected on for the shares, and not for the counts.", "The d shell of Ba is wide enough to take in part of the neighbours' states, so its weight in the filled states can be too high.", "These states are calculated without spin–orbit coupling, which would split Ba 5p and In 5p."], "caution": "The crystal's structure or ground state is in some doubt; see the notes after the results.", "values": {"filled_shells": {"Ba 5p": {"electrons_per_atom": 6.0, "centre_eV": -12.99, "lower_mark_eV": -13.3, "upper_mark_eV": -12.4}, "In 5s": {"electrons_per_atom": 1.1, "centre_eV": -6.06, "lower_mark_eV": -10.7, "upper_mark_eV": -4.0}, "In 5p": {"electrons_per_atom": 2.0, "centre_eV": null, "lower_mark_eV": null, "upper_mark_eV": -1.5}, "P 3p": {"electrons_per_atom": 4.6, "centre_eV": -1.17, "lower_mark_eV": -3.4, "upper_mark_eV": -0.3}}, "shares_within_0.3_eV_of_the_valence_band_top_percent": {"P 3p": 82, "Ba 5d": 13, "the rest": 5}, "shares_within_0.3_eV_of_the_conduction_band_bottom_percent": {"Ba 5d": 73, "P 3p": 14, "In 5s": 5, "In 5p": 1, "the rest": 6}, "shares_of_the_highest_filled_state_percent": {"P 3p": 87, "Ba 5d": 8, "the rest": 5}, "shares_of_the_lowest_empty_state_percent": {"Ba 5d": 74, "P 3p": 14, "In 5s": 6, "the rest": 6}}, "structure": {"cell": {"a": 19.836, "b": 6.886, "c": 13.158}, "sites": [["Ba", "8f", 0, 0.1681, 0.152], ["Ba", "16g", 0.1771, 0.1801, 0.8686], ["In", "8d", 0.4136, 0, 0], ["P", "8f", 0, 0.2128, 0.3998], ["P", "16g", 0.1593, 0.2054, 0.6215]], "relaxed_in": "r²SCAN+rVV10", "starting_structure": "a guess, made by putting other elements into another crystal's structure, and relaxing or resizing it with learned potentials"}, "ground_state": {"method": "r²SCAN+rVV10", "program": "our DFT code", "energy_above_hull_meV_per_atom": 27, "magnetic_order": "none"}, "notes_on_the_results": {"notes": ["Part of In 5p lies far down, among the s bands, which pull its lower mark down to −10.9 eV, and can pull its centre too, which comes out at −4.54 eV, so neither is given as a value.", "The highest energy at which Ba 5p holds most of the states is −12.73 eV, and the next band begins 2.45 eV above that.", "The remaining notes are on the crystal's structure and ground state.", "The crystal lies 27 meV per atom above another structure of this formula, one built by analogy with a form of Ba₃InAs₃, in space group Pnma.", "At its size, the gap in r²SCAN+rVV10 is typically 20 to 40% too narrow, by our tests, and can be under half the real one."]}, "run_times": {"this_property": ["Our DFT code, r²SCAN+rVV10 single point with density of states, 2 runs (28 atoms, 75 k-points, 405-point k-mesh for the density of states): 3.1 to 3.5 min each on 16 vCPUs (Intel Xeon).", "Of these, the runs added for the analysis of the shells (methods run: r²SCAN+rVV10) used 55 vCPU-minutes.", "Of these, the runs added for the analysis of the band edges (methods run: r²SCAN+rVV10) used 49 vCPU-minutes.", "A calculation may also rest on runs that weren't added for it."]}}